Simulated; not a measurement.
{"material": "Pm-3m NiAl(111) on Pnma TaVO₅(010)", "family": "metals on semiconductors and insulators", "design": {"substrate": "TaVO5", "film": "NiAl", "fit": 1}, "method": "One abrupt interface between two stoichiometric slabs in vacuum, at 0 K, with the film strained to the substrate. Indices are on the axes of each space group's standard setting. Each crystal was relaxed beforehand in r²SCAN+rVV10 in VASP. The learned potential PET-MAD ranked its faces and endings, and with D3 chose the arrangement, and but for magnetic metals and some other magnets set the film's thinning and inner displacements and each slab's far face, which DFT holds as they are. r²SCAN+rVV10 in our DFT code (PAW, 480 eV, dipole correction) relaxed up to 6 Å on each side of the interface, and the same atoms of each slab alone, for up to three pairs of endings. The values are those of the pair with the highest work of separation less the cost of its two cuts, which is the potential's less what the bare slabs gain in DFT. Band edges are those of the unstrained bulk crystals in HSE06, plus any spin–orbit shift from r²SCAN in VASP, lined up by the atoms' potentials in each slab's middle, and followed to the interface along any field there.", "check_against_measurements": {"summary": "The barriers were compared with published measurements on 249 pairs, whatever face was measured and with a pair's two barriers related by its measured gap, and were 0.45 eV off for electrons and 0.53 for holes (root mean square), with the largest misses on wide gaps. Their differences between two substrates under one metal beat predicting none, though for electrons only narrowly without the gaps of over 5 eV, but those between two metals on one substrate didn't: they were 0.44 eV off against 0.38, though 70% of those measured at 0.2 eV or more had the right sign. The works were compared with those of 62 pairs, mostly from liquid drops on ceramics or glass and then raised by 28% (the median by which the solid metals' calculated surface energies exceed their liquids' measured surface tensions), and were 0.76 J/m² too high on average, most of all on nitrides, SiC and diamond, and their differences were worse than predicting none (1.04 against 0.54 J/m²). The dipole is unchecked. Where two metals' barriers were calculated to differ by 0.65 eV or more, the measured difference was typically a third of that, so a ranking of metals is the calculation's, and may not hold in real contacts. The 25 electron barriers that were calculated at 0.6 eV or less, with 1.5 eV or more for holes, were 0.5 eV too low on average. About a fifth of the library was added after this comparison: most of its magnets, ordered alloys and semimetals, every crystal of over 24 atoms, and those with Pr, Nd or a noble gas. Eleven electron barriers with those metals, seven of them Cr's, were then 0.77 eV off, or 0.43 without Cr on BN, which was 2.2 eV too low. Three more were stopped unfinished.", "properties": {"electron barrier": {"bar": "missed, with an error in a change of substrate of 0.63 eV, against a bar of 0.40 and 1.31 for predicting no change", "least_change_taken_as_resolved": "0.65 eV"}, "hole barrier": {"bar": "missed, with an error in a change of substrate of 0.80 eV, against a bar of 0.40 and 1.71 for predicting no change", "least_change_taken_as_resolved": "0.8 eV"}}, "failed": {"a barrier's change between two metals on one substrate": "an error of 0.44 eV, against a bar of 0.40 and 0.38 for predicting no change", "work of separation": "an error in a change of 1.04 J/m², against a bar of 0.45 and 0.54 for predicting no change"}}, "known_limit": "Against measurements of liquid metals on crystals with a gap, this method's works of separation did worse than predicting no change. They are those of ideal, clean faces, and can be many times the measured ones, above all on diamond, SiC and nitrides.", "warnings": ["Only those faces of TaVO₅ that have small cells were tried, so it may have one of lower energy.", "Nothing tests how far the two crystals would react in time, or whether this interface could be grown. Other faces, endings or oxygen contents can give very different values."], "caution": "Some of these results are doubtful; see the notes after them.", "substrate": {"formula": "TaVO5", "space_group": "Pnma", "lattice_lengths_A": [11.886, 5.54, 6.951], "face": "(010)", "cells_in_the_ending": 1, "outer_planes_before_relaxing": "O₃, Ta₂V₂O₄ at 1.4 Å, O₆ at 2.8 Å (the cut goes through a plane of O₆, and leaves it partly filled, with O₃)", "on_the_relaxed_bare_face": "each element's outermost atom lies at a depth of 0.0 Å for O, 1.5 Å for V and 1.7 Å for Ta", "hse06_gap_eV": 3.5, "r2scan_rvv10_gap_without_spin_orbit_coupling_eV": 2.52, "spin_orbit_coupling_included": true, "bare_ionisation_energy_eV": 9.65, "bare_electron_affinity_eV": 6.15}, "film": {"formula": "NiAl", "space_group": "Pm-3m", "lattice_lengths_A": [2.857, 2.857, 2.857], "face": "(111)", "cells_in_the_ending": 1, "outer_planes_before_relaxing": "Al, Ni at 0.8 Å, Al at 1.6 Å, Ni at 2.5 Å", "on_the_relaxed_bare_face": "each element's outermost atom lies at a depth of 0.0 Å for Al and 0.9 Å for Ni", "note": "The lattice lengths are the unstrained crystal's, and the bare levels the strained film's.", "bare_work_function_eV": 4.28}, "fit": "6 cells of NiAl(111) on 1 of TaVO₅(010), with [1-21] along [001], in 82.6 Å² and 182 atoms; the film is strained by −0.7% and −1.9% in the plane and +0.7% along its normal", "values": {"electron_barrier_eV": 0.03, "hole_barrier_eV": 3.47, "work_of_separation_J_per_m2": 1.62, "shortest_distance_across_A": 1.75, "interface_dipole_eV": -1.9}, "standard_errors": {"electron_barrier_eV": 0.2, "hole_barrier_eV": 0.2, "interface_dipole_eV": 0.2}, "definitions": {"electron_barrier_eV": "The substrate's conduction edge less the Fermi level.", "hole_barrier_eV": "The Fermi level less the substrate's valence edge.", "work_of_separation_J_per_m2": "The energy to part the interface into two relaxed slabs, with the film still strained.", "shortest_distance_across_A": "The shortest distance between an atom of the substrate and one of the film.", "interface_dipole_eV": "How far joining raises the film's levels against the substrate's, from where a common vacuum level puts them.", "standard_errors": "Rough allowances for tied endings, a field in a slab, charge in r²SCAN's bands or a semimetal's gap on the k-mesh. They aren't statistical, and leave out the method's own error."}, "search": ["the learned potential PET-MAD, with D3's dispersion, relaxed 32 placings of 2 pairs of endings, and has a work of separation of 1.86 J/m² for this one", "TaVO₅ ends, before relaxing and in one cell of its face, in O₃, Ta₂V₂O₄ at 1.4 Å, O₆ at 2.8 Å (the cut goes through a plane of O₆, and leaves it partly filled, with O₃)", "NiAl ends, before relaxing and in one cell of its face, in Al, Ni at 0.8 Å, Al at 1.6 Å, Ni at 2.5 Å"], "other_endings": ["in the same DFT with NiAl ending in Ni, Al at 0.8 Å, Ni at 1.6 Å, Al at 2.5 Å, which ranks 0.29 J/m² behind: electron barrier 0.05 eV, hole barrier 3.44 eV, dipole −1.77 eV and work of separation 1.33 J/m², with a bare work function of 4.44 eV for NiAl and Al–O nearest across (its joined cell's furthest atom, of O, moved 1.36 Å; less sure, for charge in r²SCAN's own bands, a rearranged joined cell and a rearranged bare slab)"], "bonding": "shortest distance across 1.75 Å (Al–O, the film's atom first); contacts within 1.17 times their covalent radii and 0.7 Å of both atoms' shortest: Al–O 7.3 per nm² at 1.75–1.85 Å, Ni–O 2.4 per nm² at 2.03–2.15 Å, Ni–Ta 1.2 per nm² at 2.92 Å, Ni–V 1.2 per nm² at 3.13 Å", "structure": {"cell_A": [[6.951, 0.0, 0.0], [0.0, 11.886, 0.0], [0.0, 0.0, 44.8]], "symbols": "O O O Ta Ta V V O O O O O O O O O O Ta Ta V V O O O O O O O O O O Ta Ta V V O O O O O O O O O O Ta Ta V V O O O O O O O O O O Ta Ta V V O O O O O O O O O O Ta Ta V V O O O O O O O O O O Ta Ta V V O O O O O O O Ni Al Ni Al Ni Al Ni Al Ni Al Ni Al Ni Al Ni Al Ni Al Ni Al Ni Al Ni Al Ni Al Ni Al Ni Al Ni Al Ni Al Ni Al Ni Al Ni Al Ni Al Ni Al Ni Al Ni Al Ni Al Ni Al Ni Al Ni Al Ni Al Ni Al Ni Al Ni Al Ni Al Ni Al Ni Al Ni Al Ni Al Ni Al Ni Al Ni Al Ni Al Ni Al", "substrate_atoms": 98, "positions_from_the_learned_potential_A": [[5.65, 4.47, 7.4], [4.53, 10.28, 7.33], [3.22, 6.56, 7.0], [1.22, 0.95, 8.92], [2.49, 6.73, 8.55], [6.74, 4.22, 8.49], [3.51, 10.29, 8.52], [0.46, 2.47, 8.17], [2.83, 8.71, 8.71], [1.06, 5.39, 8.32], [2.18, 11.52, 8.03], [2.55, 1.63, 9.98], [0.97, 7.41, 9.99], [6.91, 0.14, 9.95], [3.63, 5.9, 9.83], [4.41, 10.78, 9.98], [5.96, 4.43, 10.05], [5.76, 11.17, 11.35], [4.68, 5.32, 11.3], [0.19, 7.84, 11.36], [3.41, 1.96, 11.5], [6.76, 9.56, 11.24], [3.6, 3.61, 11.5], [5.64, 6.99, 11.4], [4.86, 1.13, 11.51], [5.87, 4.49, 12.71], [4.56, 10.44, 12.71], [3.48, 5.94, 12.72], [0.0, 0.0, 12.72], [1.08, 7.39, 12.72], [2.4, 1.45, 12.72], [1.1, 0.69, 14.1], [2.38, 6.64, 14.1], [6.76, 4.11, 14.1], [3.67, 10.05, 14.1], [0.18, 2.42, 14.1], [3.3, 8.37, 14.1], [1.27, 4.99, 14.1], [2.21, 10.93, 14.1], [2.4, 1.45, 15.48], [1.08, 7.39, 15.48], [0.0, 0.0, 15.49], [3.48, 5.94, 15.49], [4.56, 10.44, 15.49], [5.87, 4.49, 15.49], [5.85, 11.19, 16.87], [4.57, 5.25, 16.87], [0.19, 7.78, 16.87], [3.28, 1.84, 16.87], [6.77, 9.46, 16.87], [3.65, 3.52, 16.87], [5.68, 6.9, 16.87], [4.74, 0.95, 16.87], [5.87, 4.49, 18.25], [4.56, 10.44, 18.25], [3.48, 5.94, 18.26], [0.0, 0.0, 18.26], [1.08, 7.39, 18.26], [2.4, 1.45, 18.26], [1.1, 0.69, 19.64], [2.38, 6.64, 19.64], [6.76, 4.11, 19.64], [3.67, 10.05, 19.64], [0.18, 2.42, 19.64], [3.3, 8.37, 19.64], [1.27, 4.99, 19.64], [2.21, 10.93, 19.64], [2.36, 1.41, 21.14], [1.16, 7.54, 21.06], [6.92, 0.12, 21.2], [3.47, 5.93, 21.05], [4.54, 10.57, 21.04], [5.84, 4.37, 21.07], [5.72, 11.24, 22.4], [4.65, 5.16, 22.32], [0.18, 7.86, 22.38], [3.12, 1.89, 22.54], [6.59, 9.5, 22.42], [3.5, 3.56, 22.44], [5.87, 6.75, 22.33], [4.55, 0.94, 22.73], [5.62, 4.37, 23.88], [4.26, 10.31, 23.73], [3.71, 6.33, 23.67], [6.7, 11.7, 24.16], [1.1, 7.61, 23.84], [2.0, 1.73, 23.91], [0.79, 0.93, 25.16], [2.42, 6.63, 24.84], [6.67, 4.65, 25.23], [3.55, 10.22, 25.22], [6.71, 2.51, 25.45], [2.9, 8.49, 25.63], [1.41, 4.98, 24.78], [2.54, 11.71, 25.58], [3.19, 5.91, 26.48], [4.84, 10.38, 26.38], [6.12, 6.22, 25.65], [0.49, 4.52, 37.8], [6.27, 6.5, 37.27], [5.11, 4.52, 36.42], [0.47, 4.52, 35.52], [6.25, 6.5, 34.72], [5.09, 4.51, 33.92], [0.45, 4.51, 33.07], [6.22, 6.49, 32.26], [5.06, 4.51, 31.43], [0.41, 4.5, 30.61], [6.17, 6.48, 29.77], [5.02, 4.51, 28.9], [0.38, 4.51, 28.19], [6.27, 6.64, 27.34], [0.49, 8.48, 37.8], [6.27, 10.46, 37.27], [5.11, 8.48, 36.42], [0.47, 8.48, 35.52], [6.25, 10.46, 34.72], [5.09, 8.48, 33.92], [0.45, 8.48, 33.07], [6.23, 10.47, 32.24], [5.05, 8.47, 31.45], [0.41, 8.48, 30.66], [6.22, 10.47, 29.72], [5.04, 8.47, 28.94], [0.4, 8.5, 28.3], [6.4, 10.4, 27.25], [3.97, 6.5, 37.8], [2.8, 8.48, 37.27], [1.64, 6.5, 36.42], [3.94, 6.5, 35.52], [2.78, 8.48, 34.72], [1.61, 6.5, 33.92], [3.92, 6.5, 33.07], [2.75, 8.48, 32.27], [1.58, 6.48, 31.46], [3.88, 6.49, 30.63], [2.72, 8.48, 29.79], [1.53, 6.47, 28.98], [3.88, 6.54, 28.27], [2.57, 8.49, 27.41], [0.49, 0.55, 37.8], [6.27, 2.54, 37.27], [5.11, 0.55, 36.42], [0.47, 0.55, 35.52], [6.25, 2.53, 34.72], [5.09, 0.55, 33.92], [0.45, 0.55, 33.07], [6.24, 2.53, 32.24], [5.09, 0.55, 31.4], [0.44, 0.56, 30.56], [6.22, 2.52, 29.7], [5.08, 0.57, 28.86], [0.42, 0.56, 27.99], [6.1, 2.6, 27.18], [3.97, 10.46, 37.8], [2.8, 0.55, 37.27], [1.64, 10.46, 36.42], [3.94, 10.46, 35.52], [2.78, 0.55, 34.72], [1.61, 10.46, 33.92], [3.92, 10.46, 33.07], [2.76, 0.56, 32.24], [1.59, 10.47, 31.42], [3.91, 10.47, 30.61], [2.75, 0.56, 29.72], [1.6, 10.5, 28.92], [3.9, 10.45, 28.21], [2.77, 0.58, 27.27], [3.97, 2.54, 37.8], [2.8, 4.52, 37.27], [1.64, 2.54, 36.42], [3.94, 2.53, 35.52], [2.78, 4.51, 34.72], [1.61, 2.53, 33.92], [3.92, 2.53, 33.07], [2.75, 4.5, 32.25], [1.6, 2.53, 31.4], [3.91, 2.53, 30.6], [2.71, 4.5, 29.74], [1.54, 2.52, 28.86], [3.87, 2.54, 28.17], [2.64, 4.41, 27.28]], "relaxed_positions_A": [[5.65, 4.47, 7.4], [4.53, 10.28, 7.33], [3.22, 6.56, 7.0], [1.22, 0.95, 8.92], [2.49, 6.73, 8.55], [6.74, 4.22, 8.49], [3.51, 10.29, 8.52], [0.46, 2.47, 8.17], [2.83, 8.71, 8.71], [1.06, 5.39, 8.32], [2.18, 11.52, 8.03], [2.55, 1.63, 9.98], [0.97, 7.41, 9.99], [6.91, 0.14, 9.95], [3.63, 5.9, 9.83], [4.41, 10.78, 9.98], [5.96, 4.43, 10.05], [5.76, 11.17, 11.35], [4.68, 5.32, 11.3], [0.19, 7.84, 11.36], [3.41, 1.96, 11.5], [6.76, 9.56, 11.24], [3.6, 3.61, 11.5], [5.64, 6.99, 11.4], [4.86, 1.13, 11.51], [5.87, 4.49, 12.71], [4.56, 10.44, 12.71], [3.48, 5.94, 12.72], [0.0, 0.0, 12.72], [1.08, 7.39, 12.72], [2.4, 1.45, 12.72], [1.1, 0.69, 14.1], [2.38, 6.64, 14.1], [6.76, 4.11, 14.1], [3.67, 10.05, 14.1], [0.18, 2.42, 14.1], [3.3, 8.37, 14.1], [1.27, 4.99, 14.1], [2.21, 10.93, 14.1], [2.4, 1.45, 15.48], [1.08, 7.39, 15.48], [0.0, 0.0, 15.49], [3.48, 5.94, 15.49], [4.56, 10.44, 15.49], [5.87, 4.49, 15.49], [5.85, 11.19, 16.87], [4.57, 5.25, 16.87], [0.19, 7.78, 16.87], [3.28, 1.84, 16.87], [6.77, 9.46, 16.87], [3.65, 3.52, 16.87], [5.68, 6.9, 16.87], [4.74, 0.95, 16.87], [5.87, 4.49, 18.25], [4.56, 10.44, 18.25], [3.48, 5.94, 18.26], [0.0, 0.0, 18.26], [1.08, 7.39, 18.26], [2.4, 1.45, 18.26], [1.1, 0.69, 19.64], [2.38, 6.64, 19.64], [6.76, 4.11, 19.64], [3.67, 10.05, 19.64], [0.18, 2.42, 19.64], [3.3, 8.37, 19.64], [1.27, 4.99, 19.64], [2.21, 10.93, 19.64], [2.36, 1.43, 21.07], [1.16, 7.5, 21.05], [6.93, 0.11, 21.16], [3.49, 5.95, 21.02], [4.56, 10.55, 21.02], [5.86, 4.4, 21.06], [5.72, 11.25, 22.39], [4.64, 5.17, 22.32], [0.19, 7.86, 22.38], [3.13, 1.91, 22.49], [6.63, 9.52, 22.43], [3.51, 3.59, 22.43], [5.83, 6.8, 22.34], [4.58, 0.97, 22.67], [5.7, 4.35, 23.82], [4.24, 10.36, 23.67], [3.7, 6.28, 23.7], [6.72, 11.74, 24.14], [1.08, 7.58, 23.85], [1.99, 1.71, 23.85], [0.84, 0.95, 25.14], [2.41, 6.64, 24.87], [6.68, 4.6, 25.2], [3.62, 10.23, 25.21], [6.76, 2.55, 25.49], [2.93, 8.5, 25.63], [1.4, 4.98, 24.79], [2.57, 11.74, 25.6], [3.17, 5.91, 26.51], [4.9, 10.37, 26.35], [6.12, 6.15, 25.7], [0.47, 4.51, 37.87], [6.25, 6.49, 37.34], [5.09, 4.51, 36.49], [0.44, 4.5, 35.59], [6.22, 6.48, 34.79], [5.06, 4.5, 33.99], [0.42, 4.5, 33.14], [6.21, 6.48, 32.31], [5.06, 4.5, 31.46], [0.41, 4.49, 30.67], [6.18, 6.46, 29.81], [5.03, 4.5, 28.92], [0.39, 4.49, 28.26], [6.29, 6.59, 27.38], [0.47, 8.47, 37.87], [6.25, 10.45, 37.34], [5.09, 8.47, 36.49], [0.44, 8.47, 35.59], [6.22, 10.45, 34.79], [5.06, 8.47, 33.99], [0.42, 8.47, 33.14], [6.22, 10.46, 32.29], [5.04, 8.46, 31.47], [0.41, 8.47, 30.7], [6.21, 10.46, 29.74], [5.06, 8.46, 28.97], [0.42, 8.47, 28.32], [6.43, 10.39, 27.28], [3.94, 6.49, 37.87], [2.77, 8.47, 37.34], [1.61, 6.49, 36.49], [3.92, 6.49, 35.59], [2.75, 8.47, 34.79], [1.58, 6.48, 33.99], [3.89, 6.48, 33.14], [2.73, 8.47, 32.31], [1.58, 6.47, 31.5], [3.88, 6.47, 30.68], [2.74, 8.46, 29.81], [1.54, 6.47, 29.0], [3.89, 6.53, 28.3], [2.59, 8.51, 27.42], [0.47, 0.54, 37.87], [6.25, 2.52, 37.34], [5.09, 0.54, 36.49], [0.44, 0.54, 35.59], [6.22, 2.52, 34.79], [5.06, 0.54, 33.99], [0.42, 0.54, 33.14], [6.22, 2.52, 32.29], [5.09, 0.55, 31.42], [0.43, 0.55, 30.6], [6.23, 2.52, 29.74], [5.1, 0.56, 28.87], [0.44, 0.56, 28.01], [6.17, 2.57, 27.23], [3.94, 10.45, 37.87], [2.77, 0.54, 37.34], [1.61, 10.45, 36.49], [3.92, 10.45, 35.59], [2.75, 0.54, 34.79], [1.58, 10.45, 33.99], [3.89, 10.45, 33.14], [2.75, 0.55, 32.29], [1.59, 10.46, 31.44], [3.91, 10.46, 30.66], [2.76, 0.56, 29.75], [1.61, 10.48, 28.95], [3.91, 10.44, 28.26], [2.78, 0.54, 27.3], [3.94, 2.52, 37.87], [2.77, 4.51, 37.34], [1.61, 2.52, 36.49], [3.92, 2.52, 35.59], [2.75, 4.5, 34.79], [1.58, 2.52, 33.99], [3.89, 2.52, 33.14], [2.74, 4.49, 32.3], [1.59, 2.52, 31.42], [3.91, 2.52, 30.64], [2.73, 4.49, 29.77], [1.56, 2.5, 28.88], [3.88, 2.53, 28.19], [2.64, 4.4, 27.31]], "largest_force_eV_per_A": 0.026}, "notes_on_the_results": {"warnings": ["TaVO₅'s bare levels, and so the dipole, are those of its partly filled plane, and may be far from a real surface's. So may the line-up, where the crystals hardly bond.", "The Fermi level has reached r²SCAN's own conduction band, whose carriers hold it back, so the barriers are less sure. The edges are read just behind the relaxed atoms.", "The joined cell has rearranged, moving an atom of O in TaVO₅ by 1.9 Å, and another search could end elsewhere.", "Alone, the slab of TaVO₅ has rearranged, moving an atom of O by 1.3 Å. Its bare levels are that slab's, and the work is measured against it."]}, "run_times": ["structure search with the learned potential PET-MAD and D3 (182 atoms): 412 s on 16 vCPUs (Intel Xeon).", "r²SCAN+rVV10 potentials and edges of a bulk crystal in our DFT code (28 atoms): 12 s on 16 vCPUs (Intel Xeon).", "HSE06 band edges of a bulk crystal in our DFT code (28 atoms): 8 s on 60 vCPUs (AMD EPYC).", "r²SCAN+rVV10 relaxation of a slab in our DFT code, 5 runs (84 to 182 atoms): 59 to 835 s each on 16 vCPUs (AMD EPYC, Intel Xeon).", "r²SCAN+rVV10 single point of a slab in our DFT code, 2 runs (182 atoms): 356 to 395 s each on 60 vCPUs (Intel Xeon).", "r²SCAN+rVV10 single point of a slab in our DFT code, 3 runs (84 to 98 atoms): 147 to 186 s each on 16 vCPUs (AMD EPYC)."]}